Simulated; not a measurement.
{"series": "N at the Σ11 (113)[1-10] symmetric tilt boundary of fcc metals", "what_changes": "the host", "about": "These values are gathered from the members' own records, and the series may have further members that aren't given here. A pair of members is compared in the methods that have both. The methods disagree on it if two put it in opposite orders, each by more than any stated margin, and it's otherwise too close to tell if one is within that margin. Signs are counted likewise. A percentage is null where the mean size is within the margin. Agreement between methods doesn't show that they're right.", "quantities": [{"quantity": "segregation energy, in eV: the guest's lowest form at the boundary less its lowest in the bulk, so negative where it's bound", "methods_and_checks": ["r²SCAN relaxations, from a learned potential's search, with the other methods as single points on those structures, scaled to their own lattices. They're at 0 K, with one guest in a small periodic cell. In our tests on 14 cases in metals, twice the area moved the lowest segregation energy by 0.04 eV on average (6% of the mean size, and at most 0.20 eV), and the change in the work of separation by 0.05 eV on average (5% of the mean size, and at most 0.39 eV). Harder searches on other potentials found a form over 0.05 eV lower, in the bulk or at the boundary, in none of 40 random cases, and on the faces in 1 of 40. This sort missed its lab check, of segregation energies in metals. Differences between guests' enthalpies in one metal were off by 0.43 eV, or 139% of their measured size. The median of three of our higher-energy boundaries stood for a polycrystal. Ours is the lowest site's energy at 0 K, while a measurement is made hot, and averages over many sites."], "members": [{"member": "Cu", "r²SCAN": -0.61, "PBEsol": -0.63, "RPBE": -0.44}, {"member": "Rh", "r²SCAN": -0.52, "PBEsol": -0.44, "RPBE": -0.42}, {"member": "Ag", "r²SCAN": -0.36, "PBEsol": -0.48, "RPBE": -0.26}, {"member": "Ir", "r²SCAN": -0.5, "PBEsol": -0.61, "RPBE": -0.43}, {"member": "Au", "r²SCAN": -0.36, "PBEsol": -0.5, "RPBE": -0.26}], "agreement": {"margin": 0.05, "all methods": {"on_each_member's_sign": {"agree": 5, "disagree": 0}, "on_each_pair's_order": {"agree": 4, "disagree": 1, "too_close_to_tell": 5}}, "PBEsol against r²SCAN": {"on_each_member's_sign": {"agree": 5, "disagree": 0}, "on_each_pair's_order": {"agree": 5, "disagree": 1, "too_close_to_tell": 4}, "mean_difference": -0.062, "mean_absolute_difference_as_percent_of_the_mean_size": 20.0, "mean_absolute_difference_in_changes_between_members_as_percent_of_their_mean_size": 81.8}, "RPBE against r²SCAN": {"on_each_member's_sign": {"agree": 5, "disagree": 0}, "on_each_pair's_order": {"agree": 6, "disagree": 0, "too_close_to_tell": 4}, "mean_difference": 0.108, "mean_absolute_difference_as_percent_of_the_mean_size": 23.0, "mean_absolute_difference_in_changes_between_members_as_percent_of_their_mean_size": 30.3}}}, {"quantity": "change in the ideal work of separation, in eV for each guest, when the boundary is parted into two free faces, with the guest in its lowest form on or just under either face", "methods_and_checks": ["r²SCAN relaxations, from a learned potential's search, with the other methods as single points on those structures, scaled to their own lattices. They're at 0 K, with one guest in a small periodic cell. In our tests on 14 cases in metals, twice the area moved the lowest segregation energy by 0.04 eV on average (6% of the mean size, and at most 0.20 eV), and the change in the work of separation by 0.05 eV on average (5% of the mean size, and at most 0.39 eV). Harder searches on other potentials found a form over 0.05 eV lower, in the bulk or at the boundary, in none of 40 random cases, and on the faces in 1 of 40. This sort passed its lab check, of the sign of a guest's effect on cohesion in metals. Most of those measurements are loose, and the size of the change is unchecked."], "members": [{"member": "Cu", "r²SCAN": -0.58, "PBEsol": -0.59, "RPBE": -0.59}, {"member": "Rh", "r²SCAN": -1.75, "PBEsol": -1.82, "RPBE": -1.78}, {"member": "Ag", "r²SCAN": -0.13, "PBEsol": -0.23, "RPBE": -0.19}, {"member": "Ir", "r²SCAN": -2.89, "PBEsol": -2.91, "RPBE": -2.96}, {"member": "Au", "r²SCAN": -0.77, "PBEsol": -0.78, "RPBE": -0.92}], "agreement": {"margin": 0.05, "all methods": {"on_each_member's_sign": {"agree": 5, "disagree": 0}, "on_each_pair's_order": {"agree": 10, "disagree": 0}}, "PBEsol against r²SCAN": {"on_each_member's_sign": {"agree": 5, "disagree": 0}, "on_each_pair's_order": {"agree": 10, "disagree": 0}, "mean_difference": -0.042, "mean_absolute_difference_as_percent_of_the_mean_size": 3.4, "mean_absolute_difference_in_changes_between_members_as_percent_of_their_mean_size": 3.6}, "RPBE against r²SCAN": {"on_each_member's_sign": {"agree": 5, "disagree": 0}, "on_each_pair's_order": {"agree": 10, "disagree": 0}, "mean_difference": -0.064, "mean_absolute_difference_as_percent_of_the_mean_size": 5.2, "mean_absolute_difference_in_changes_between_members_as_percent_of_their_mean_size": 4.8}}}]}